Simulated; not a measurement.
{"material": "amorphous Al₆₅Si₃₅ oxide", "family": "silicate, aluminate and oxynitride glasses", "design": {"Al": 65, "Mg": 0, "Sr": 0, "La": 0, "Y": 0, "Sc": 0, "Ta": 0, "Ti": 0, "nitrogen": 0}, "nominal_atomic_percent": {"Al": 24.3, "Si": 13.08, "O": 62.62}, "method": "One small cell of this glass, which a learned potential quenched from the melt. r²SCAN in the DFT code relaxed the atoms without spin, in a cell whose volume the potential had set, and HSE06 was run on the result. A gap lies between a cell's highest filled and lowest empty levels at Γ, so tail and defect states count. The formation energy is from the elements' crystals and O₂ and N₂ molecules, with no correction. The quench is many orders of magnitude faster than any real melt's, and the glass has no hydrogen or pores, so a deposited film may be denser or lighter. This composition may crystallise or unmix when it is really melted.", "check_against_measurements": "None of these values has been checked against measurements.", "atoms_in_the_cell": {"Al": 20, "O": 50, "Si": 10}, "shows_crystalline_order": false, "formation_energy_ev_per_atom": -3.037, "r2scan_gap_ev": 4.387, "hse06_gap_ev": 5.502, "relaxation": {"converged": true, "steps": 5, "energy_change_ev": -0.062, "largest_force_left_ev_per_angstrom": 0.025}, "structure_from_the_learned_potential": {"cubic_cell_side_angstrom": 10.031, "positions_angstrom": {"Al": [[7.421, 3.72, 8.445], [1.66, 9.625, 7.633], [1.866, 2.936, 1.38], [1.347, 8.422, 3.032], [8.039, 7.029, 2.409], [1.382, 2.206, 6.722], [9.352, 7.815, 7.1], [4.234, 1.581, 7.605], [9.862, 0.11, 5.134], [6.294, 7.651, 7.599], [6.919, 5.667, 0.028], [8.067, 8.715, 9.572], [7.448, 0.662, 7.265], [6.149, 7.731, 4.579], [0.881, 7.601, 9.909], [2.829, 5.3, 9.764], [5.005, 3.466, 0.681], [9.904, 4.663, 0.584], [9.279, 9.728, 1.786], [9.62, 1.651, 9.251]], "O": [[8.54, 0.824, 5.929], [8.174, 8.351, 1.299], [3.648, 6.779, 0.181], [0.5, 8.975, 6.419], [9.307, 5.813, 2.03], [9.954, 9.421, 3.518], [3.144, 0.322, 7.277], [1.344, 6.748, 3.437], [6.742, 5.966, 1.758], [5.054, 6.84, 3.553], [5.588, 9.276, 5.054], [6.251, 6.662, 6.1], [9.53, 7.878, 8.872], [2.258, 1.8, 2.605], [4.65, 4.532, 2.102], [6.965, 7.163, 9.177], [3.913, 1.391, 4.719], [6.446, 2.791, 1.456], [3.048, 2.88, 7.057], [9.912, 4.758, 4.439], [4.629, 7.916, 7.903], [7.141, 4.294, 6.838], [4.885, 1.747, 9.31], [4.662, 4.552, 5.986], [1.307, 1.294, 5.123], [9.762, 6.217, 6.63], [2.117, 8.341, 8.814], [3.183, 5.269, 8.103], [6.323, 1.547, 3.875], [7.739, 8.679, 7.196], [0.3, 3.56, 6.81], [0.8, 1.139, 8.034], [3.155, 3.628, 0.35], [8.072, 2.078, 8.397], [0.834, 8.562, 1.344], [8.407, 4.717, 9.635], [5.767, 1.291, 6.607], [6.682, 9.88, 9.023], [7.75, 7.583, 3.972], [5.925, 0.371, 1.511], [6.475, 4.792, 4.185], [4.213, 9.348, 0.01], [1.122, 4.329, 2.133], [2.076, 5.045, 5.76], [0.391, 2.899, 0.251], [5.934, 4.347, 9.402], [2.579, 9.427, 3.675], [1.103, 5.817, 9.976], [8.386, 1.126, 2.314], [9.198, 0.158, 10.028]], "Si": [[3.742, 8.038, 9.217], [6.836, 1.504, 2.322], [0.432, 4.939, 5.976], [5.609, 5.478, 2.933], [0.491, 5.445, 3.131], [5.449, 0.343, 10.01], [6.191, 5.016, 5.783], [2.539, 0.966, 3.958], [5.426, 0.826, 4.984], [3.254, 4.52, 6.729]]}}, "structure_relaxed_by_dft": {"cubic_cell_side_angstrom": 10.031, "positions_angstrom": {"Al": [[7.435, 3.722, 8.445], [1.68, 9.616, 7.603], [1.86, 2.95, 1.407], [1.381, 8.427, 3.031], [8.01, 7.043, 2.415], [1.358, 2.222, 6.716], [9.364, 7.809, 7.107], [4.226, 1.574, 7.597], [9.854, 0.115, 5.124], [6.302, 7.646, 7.591], [6.905, 5.671, 0.039], [8.076, 8.712, 9.57], [7.447, 0.665, 7.256], [6.101, 7.73, 4.565], [0.904, 7.604, 9.911], [2.825, 5.298, 9.774], [5.011, 3.459, 0.685], [9.9, 4.676, 0.607], [9.293, 9.719, 1.789], [9.63, 1.648, 9.246]], "O": [[8.537, 0.829, 5.925], [8.176, 8.361, 1.299], [3.626, 6.788, 0.192], [0.5, 8.973, 6.407], [9.295, 5.835, 2.044], [9.971, 9.412, 3.514], [3.182, 0.284, 7.26], [1.343, 6.756, 3.444], [6.714, 5.987, 1.762], [4.996, 6.826, 3.564], [5.576, 9.281, 5.07], [6.257, 6.66, 6.091], [9.546, 7.877, 8.878], [2.244, 1.791, 2.61], [4.636, 4.527, 2.091], [6.967, 7.16, 9.173], [3.92, 1.416, 4.711], [6.454, 2.79, 1.457], [3.032, 2.875, 7.062], [9.902, 4.772, 4.447], [4.635, 7.872, 7.894], [7.161, 4.308, 6.84], [4.886, 1.741, 9.309], [4.673, 4.54, 6.019], [1.311, 1.289, 5.133], [9.763, 6.214, 6.635], [2.126, 8.337, 8.795], [3.175, 5.274, 8.109], [6.334, 1.528, 3.866], [7.752, 8.674, 7.199], [0.275, 3.568, 6.815], [0.82, 1.136, 8.029], [3.146, 3.619, 0.351], [8.085, 2.08, 8.395], [0.858, 8.573, 1.341], [8.402, 4.729, 9.649], [5.767, 1.308, 6.599], [6.69, 9.881, 9.006], [7.708, 7.596, 3.971], [5.944, 0.36, 1.5], [6.455, 4.792, 4.185], [4.226, 9.338, 10.017], [1.106, 4.349, 2.134], [2.073, 5.025, 5.758], [0.387, 2.899, 0.26], [5.931, 4.348, 9.399], [2.613, 9.428, 3.687], [1.103, 5.818, 9.976], [8.396, 1.115, 2.313], [9.21, 0.161, 10.027]], "Si": [[3.747, 8.029, 9.203], [6.849, 1.494, 2.316], [0.432, 4.94, 5.974], [5.578, 5.472, 2.939], [0.481, 5.467, 3.137], [5.461, 0.335, 10.0], [6.198, 5.017, 5.782], [2.546, 0.964, 3.97], [5.418, 0.827, 4.98], [3.251, 4.52, 6.738]]}}, "run_times": ["a learned potential's quench at 7 K/ps in LAMMPS, 4 melts to a run, 4 runs (396 to 404 atoms): 3,356 to 3,959 s each on 4 vCPUs (AMD EPYC).", "a learned potential's quench of 6 small cells in LAMMPS (83 atoms): 211 s on 4 vCPUs (AMD EPYC).", "r²SCAN relaxation, 6 runs (80 to 83 atoms): 39 to 115 s each on 16 vCPUs (AMD EPYC, Intel Xeon).", "r²SCAN single point, 6 runs (80 to 83 atoms): 9 to 30 s each on 16 vCPUs (AMD EPYC, Intel Xeon).", "HSE06 single point, 6 runs (80 to 83 atoms): 13 to 26 s each on 16 vCPUs (AMD EPYC, Intel Xeon)."]}